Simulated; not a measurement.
{"formula": "Cs8O3Cl2", "space_group": "C2/m", "property": "effective masses", "method": {"name": "r²SCAN+rVV10 without spin–orbit coupling or phonons, as the bare bands' conductivity masses, averaged over each edge's carriers at 300 K", "program": "The DFT code and BoltzTraP2 26.3.1", "known_error": "We have no test on bands as narrow as its holes', whose masses depend strongly on the functional, and whose real carriers often hop as small polarons, while in our tests the electrons' masses of 12 semiconductors were 8% off HSE06's."}, "notes": ["A carrier's mass is the harmonic mean over directions.", "The distance to the next band is the least at one k-point, among the states within 0.1 eV of the edge.", "Coordinates of k are in the reciprocal axes of the conventional cell.", "The remaining notes are on the crystal's structure and ground state.", "The gap in r²SCAN+rVV10 is typically 20 to 30% too narrow, by our tests."], "values": {"electron_mass_mₑ": 0.47, "electron_masses_by_direction_mₑ": {"at 27° from the normal to the ab plane": 0.5, "across that direction": 0.46}, "electron_density_of_states_mass_mₑ": 0.46, "effective_density_of_conduction_states_at_300_K_per_cm3": 7.8e+18, "conduction_bottom_at": "Γ", "distance_to_the_next_conduction_band_eV": 1.0, "hole_mass_mₑ": 8.4, "hole_masses_by_direction_mₑ": {"along c": 3.8, "along b": 14, "normal to the bc plane": 45}, "hole_density_of_states_mass_mₑ": 10, "effective_density_of_valence_states_at_300_K_per_cm3": 8.2e+20, "valence_top_at": "zone-boundary point k = (0.5, 0.5, 0)", "distance_to_the_next_valence_band_eV": 0.0}, "structure": {"cell": {"a": 16.107, "b": 8.472, "c": 7.536, "beta": 107.31}, "sites": [["Cs", "4i", 0.1003, 0, 0.401], ["Cs", "4i", 0.3814, 0, 0.5043], ["Cs", "8j", 0.0985, 0.2253, 0.8847], ["O", "2a", 0, 0, 0], ["O", "4h", 0, 0.2604, 0.5], ["Cl", "4i", 0.2702, 0, 0.8295]], "relaxed_in": "r²SCAN+rVV10", "starting_structure": "a guess, made by putting other elements into a known structure and scaling its cell"}, "ground_state": {"method": "r²SCAN+rVV10", "program": "dft", "energy_above_hull_meV_per_atom": 47, "magnetic_order": "none"}, "run_times": {"this_property": ["r²SCAN+rVV10 single point with band energies, 5 runs (13 atoms, 24 k-points): from 11 s to 31 s (both of those: bands at 320 k-points) on 16 vCPUs, summing to 1.7 min.", "r²SCAN+rVV10 single point with band energies (13 atoms, 24 k-points, bands at 1 k-point): 13 s on 4 vCPUs (Intel Xeon).", "BoltzTraP2, band interpolation and Boltzmann transport (13 atoms, 10 bands, 526 irreducible k-points): 6 s on 4 vCPUs (AMD EPYC).", "Together these used 28 vCPU-minutes."]}}